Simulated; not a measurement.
{"material": "P6/mmm VB₂(10-11) on P6₃/m Si₃N₄(10-10)", "family": "metals on semiconductors and insulators", "design": {"substrate": "Si3N4", "film": "VB2", "fit": 1}, "method": "One abrupt interface between two stoichiometric slabs in vacuum, at 0 K, with the film strained to the substrate. Indices are on the axes of each space group's standard setting. Each crystal was relaxed beforehand in r²SCAN+rVV10 in VASP. The learned potential PET-MAD ranked its faces and endings, and with D3 chose the arrangement, and but for magnetic metals and some other magnets set the film's thinning and inner displacements and each slab's far face, which DFT holds as they are. r²SCAN+rVV10 in our DFT code (PAW, 480 eV, dipole correction) relaxed up to 6 Å on each side of the interface, and the same atoms of each slab alone, for up to three pairs of endings. The values are those of the pair with the highest work of separation less the cost of its two cuts, which is the potential's less what the bare slabs gain in DFT. Band edges are those of the unstrained bulk crystals in HSE06, plus any spin–orbit shift from r²SCAN in VASP, lined up by the atoms' potentials in each slab's middle, and followed to the interface along any field there.", "check_against_measurements": {"summary": "The barriers were compared with published measurements on 249 pairs, whatever face was measured and with a pair's two barriers related by its measured gap, and were 0.45 eV off for electrons and 0.53 for holes (root mean square), with the largest misses on wide gaps. Their differences between two substrates under one metal beat predicting none, though for electrons only narrowly without the gaps of over 5 eV, but those between two metals on one substrate didn't: they were 0.44 eV off against 0.38, though 70% of those measured at 0.2 eV or more had the right sign. The works were compared with those of 62 pairs, mostly from liquid drops on ceramics or glass and then raised by 28% (the median by which the solid metals' calculated surface energies exceed their liquids' measured surface tensions), and were 0.76 J/m² too high on average, most of all on nitrides, SiC and diamond, and their differences were worse than predicting none (1.04 against 0.54 J/m²). The dipole is unchecked. Where two metals' barriers were calculated to differ by 0.65 eV or more, the measured difference was typically a third of that, so a ranking of metals is the calculation's, and may not hold in real contacts. The 25 electron barriers that were calculated at 0.6 eV or less, with 1.5 eV or more for holes, were 0.5 eV too low on average. About a fifth of the library was added after this comparison: most of its magnets, ordered alloys and semimetals, every crystal of over 24 atoms, and those with Pr, Nd or a noble gas. Eleven electron barriers with those metals, seven of them Cr's, were then 0.77 eV off, or 0.43 without Cr on BN, which was 2.2 eV too low. Three more were stopped unfinished.", "properties": {"electron barrier": {"bar": "missed, with an error in a change of substrate of 0.63 eV, against a bar of 0.40 and 1.31 for predicting no change", "least_change_taken_as_resolved": "0.65 eV"}, "hole barrier": {"bar": "missed, with an error in a change of substrate of 0.80 eV, against a bar of 0.40 and 1.71 for predicting no change", "least_change_taken_as_resolved": "0.8 eV"}}, "failed": {"a barrier's change between two metals on one substrate": "an error of 0.44 eV, against a bar of 0.40 and 0.38 for predicting no change", "work of separation": "an error in a change of 1.04 J/m², against a bar of 0.45 and 0.54 for predicting no change"}}, "known_limit": "Against measurements of liquid metals on crystals with a gap, this method's works of separation did worse than predicting no change. They are those of ideal, clean faces, and can be many times the measured ones, above all on diamond, SiC and nitrides.", "warnings": ["Nothing tests how far the two crystals would react in time, or whether this interface could be grown. Other faces, endings or oxygen contents can give very different values."], "caution": "Some of these results are doubtful; see the notes after them.", "substrate": {"formula": "Si3N4", "space_group": "P6_3/m", "lattice_lengths_A": [7.597, 7.597, 2.903], "face": "(10-10)", "cells_in_the_ending": 1, "outer_planes_before_relaxing": "Si, N₃ at 0.6 Å, Si at 1.1 Å, Si at 1.5 Å", "on_the_relaxed_bare_face": "each element's outermost atom lies at a depth of 0.0 Å for N and 0.5 Å for Si", "hse06_gap_eV": 5.79, "r2scan_rvv10_gap_without_spin_orbit_coupling_eV": 4.97, "spin_orbit_coupling_included": false, "bare_ionisation_energy_eV": 8.11, "bare_electron_affinity_eV": 2.32}, "film": {"formula": "VB2", "space_group": "P6/mmm", "lattice_lengths_A": [2.986, 2.986, 3.008], "face": "(10-11)", "cells_in_the_ending": 1, "outer_planes_before_relaxing": "B, V at 0.3 Å, B at 0.7 Å, B at 2.0 Å", "on_the_relaxed_bare_face": "each element's outermost atom lies at a depth of 0.0 Å for B and 0.4 Å for V", "note": "The lattice lengths are the unstrained crystal's, and the bare levels the strained film's.", "bare_work_function_eV": 4.75}, "fit": "2 cells of VB₂(10-11) on 1 of Si₃N₄(10-10), with [1-210] along [0001], in 22.1 Å² and 78 atoms; the film is strained by −2.8% and −4.2% in the plane and +1.5% along its normal", "values": {"electron_barrier_eV": 3.11, "hole_barrier_eV": 2.68, "work_of_separation_J_per_m2": 2.96, "shortest_distance_across_A": 1.54, "interface_dipole_eV": -0.68}, "standard_errors": {}, "definitions": {"electron_barrier_eV": "The substrate's conduction edge less the Fermi level.", "hole_barrier_eV": "The Fermi level less the substrate's valence edge.", "work_of_separation_J_per_m2": "The energy to part the interface into two relaxed slabs, with the film still strained.", "shortest_distance_across_A": "The shortest distance between an atom of the substrate and one of the film.", "interface_dipole_eV": "How far joining raises the film's levels against the substrate's, from where a common vacuum level puts them."}, "search": ["the learned potential PET-MAD, with D3's dispersion, relaxed 32 placings, and has a work of separation of 3.08 J/m² for this one", "Si₃N₄ ends, before relaxing and in one cell of its face, in Si, N₃ at 0.6 Å, Si at 1.1 Å, Si at 1.5 Å", "VB₂ ends, before relaxing and in one cell of its face, in B, V at 0.3 Å, B at 0.7 Å, B at 2.0 Å"], "other_endings": [], "bonding": "shortest distance across 1.54 Å (B–N, the film's atom first); contacts within 1.17 times their covalent radii and 0.7 Å of both atoms' shortest: B–N 4.5 per nm² at 1.54 Å, B–Si 4.5 per nm² at 1.91 Å, V–N 4.5 per nm² at 2.60 Å", "structure": {"cell_A": [[2.903, 0.0, 0.0], [0.0, 7.597, 0.0], [0.0, 0.0, 43.2]], "symbols": "Si N N N Si Si N N Si Si N N N Si Si N N N Si Si N N Si Si N N N Si Si N N N Si Si N N Si Si N N N Si B V B B V B B V B B V B B V B B V B B V B B V B B V B B V B B V B B V B", "substrate_atoms": 42, "positions_from_the_learned_potential_A": [[0.72, 7.37, 6.68], [2.18, 3.79, 6.5], [2.18, 6.57, 6.62], [0.73, 1.39, 6.81], [2.18, 2.33, 7.21], [2.18, 5.01, 7.58], [0.73, 5.27, 8.53], [2.18, 2.35, 8.97], [0.73, 2.41, 9.91], [0.72, 5.4, 10.27], [2.18, 6.23, 10.71], [0.73, 1.01, 10.93], [0.73, 3.8, 10.93], [2.18, 0.22, 11.42], [0.73, 3.58, 12.66], [2.18, 7.6, 13.13], [2.18, 2.78, 13.16], [0.73, 5.17, 13.36], [2.18, 6.0, 13.81], [2.18, 1.38, 14.18], [0.73, 1.41, 15.13], [2.18, 6.19, 15.53], [0.73, 6.22, 16.48], [0.73, 1.59, 16.85], [2.18, 2.43, 17.3], [0.73, 4.82, 17.5], [0.73, 0.0, 17.52], [2.18, 4.01, 18.0], [0.73, 7.38, 19.24], [2.18, 3.81, 19.72], [2.18, 6.58, 19.76], [0.73, 1.37, 19.92], [2.18, 2.21, 20.35], [2.18, 5.18, 20.77], [0.73, 5.21, 21.74], [2.18, 2.37, 22.07], [0.73, 2.38, 23.01], [0.73, 5.22, 23.46], [2.18, 6.02, 24.01], [0.73, 0.9, 23.94], [0.73, 3.66, 24.12], [2.18, 0.12, 24.44], [0.73, 2.73, 36.7], [0.73, 4.97, 36.22], [2.18, 3.35, 36.23], [2.18, 4.34, 34.71], [0.73, 2.72, 34.34], [0.73, 4.9, 34.04], [2.18, 2.17, 32.72], [2.18, 4.34, 32.39], [0.73, 2.71, 32.06], [0.73, 3.78, 30.74], [2.18, 2.15, 30.42], [2.18, 4.32, 30.09], [0.73, 1.61, 28.75], [0.73, 3.77, 28.47], [2.18, 2.18, 28.04], [2.18, 3.2, 26.54], [0.73, 1.56, 26.53], [0.73, 3.66, 25.64], [2.18, 6.53, 36.7], [2.18, 1.17, 36.22], [0.73, 7.14, 36.23], [0.73, 0.54, 34.71], [2.18, 6.52, 34.34], [2.18, 1.1, 34.04], [0.73, 5.97, 32.72], [0.73, 0.54, 32.39], [2.18, 6.5, 32.06], [2.18, 7.58, 30.74], [0.73, 5.96, 30.43], [0.73, 0.53, 30.08], [2.18, 5.38, 28.78], [2.18, 7.57, 28.47], [0.73, 5.89, 28.1], [0.73, 6.95, 26.78], [2.18, 5.36, 26.52], [2.18, 7.57, 26.33]], "relaxed_positions_A": [[0.72, 7.37, 6.68], [2.18, 3.79, 6.5], [2.18, 6.57, 6.62], [0.73, 1.39, 6.81], [2.18, 2.33, 7.21], [2.18, 5.01, 7.58], [0.73, 5.27, 8.53], [2.18, 2.35, 8.97], [0.73, 2.41, 9.91], [0.72, 5.4, 10.27], [2.18, 6.23, 10.71], [0.73, 1.01, 10.93], [0.73, 3.8, 10.93], [2.18, 0.22, 11.42], [0.73, 3.58, 12.66], [2.18, 7.6, 13.13], [2.18, 2.78, 13.16], [0.73, 5.17, 13.36], [2.18, 6.0, 13.81], [2.18, 1.38, 14.18], [0.73, 1.41, 15.13], [2.18, 6.19, 15.53], [0.73, 6.22, 16.48], [0.73, 1.59, 16.85], [2.18, 2.43, 17.3], [0.73, 4.82, 17.5], [0.73, 0.0, 17.52], [2.18, 4.01, 18.0], [0.73, 7.38, 19.24], [2.18, 3.81, 19.71], [2.18, 6.58, 19.75], [0.73, 1.38, 19.91], [2.18, 2.21, 20.36], [2.18, 5.18, 20.78], [0.73, 5.2, 21.74], [2.18, 2.4, 22.07], [0.73, 2.36, 23.01], [0.73, 5.19, 23.48], [2.18, 5.99, 24.02], [0.73, 0.82, 23.82], [0.73, 3.63, 24.15], [2.18, 0.09, 24.4], [0.72, 2.77, 36.77], [0.72, 5.01, 36.29], [2.17, 3.38, 36.3], [2.18, 4.38, 34.78], [0.72, 2.76, 34.41], [0.72, 4.93, 34.11], [2.18, 2.2, 32.79], [2.18, 4.37, 32.46], [0.73, 2.74, 32.13], [0.73, 3.82, 30.81], [2.18, 2.19, 30.48], [2.18, 4.36, 30.14], [0.73, 1.66, 28.82], [0.73, 3.82, 28.53], [2.18, 2.25, 28.1], [2.18, 3.23, 26.57], [0.73, 1.61, 26.65], [0.73, 3.67, 25.68], [2.18, 6.56, 36.77], [2.18, 1.21, 36.29], [0.72, 7.18, 36.3], [0.72, 0.58, 34.78], [2.18, 6.56, 34.41], [2.18, 1.13, 34.11], [0.73, 6.0, 32.79], [0.73, 0.57, 32.46], [2.18, 6.54, 32.13], [2.18, 7.61, 30.81], [0.73, 5.99, 30.49], [0.73, 0.56, 30.12], [2.18, 5.43, 28.82], [2.18, 7.62, 28.5], [0.73, 5.94, 28.12], [0.73, 7.0, 26.79], [2.18, 5.38, 26.55], [2.18, 7.63, 26.32]], "largest_force_eV_per_A": 0.027}, "notes_on_the_results": {"warnings": ["Alone, the slab of Si₃N₄ has states deep in its gap, as a face that isn't fully reconstructed does. Its bare levels, the dipole and the work may therefore be far from a real surface's, and so may the line-up where the crystals hardly bond."]}, "run_times": ["structure search with the learned potential PET-MAD and D3 (78 atoms): 183 s on 16 vCPUs (AMD EPYC).", "r²SCAN+rVV10 potentials and edges of a bulk crystal in our DFT code (14 atoms): 7 s on 16 vCPUs (AMD EPYC).", "HSE06 band edges of a bulk crystal in our DFT code (14 atoms): 12 s on 16 vCPUs (AMD EPYC).", "r²SCAN+rVV10 relaxation of a slab in our DFT code, 3 runs (36 to 78 atoms): 37 to 136 s each on 16 vCPUs (AMD EPYC, Intel Xeon).", "r²SCAN+rVV10 single point of a slab in our DFT code, 3 runs (36 to 78 atoms): 30 to 70 s each on 16 vCPUs (AMD EPYC, Intel Xeon)."]}